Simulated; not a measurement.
{"formula": "AgPtF5", "space_group": "C2/c", "property": "Seebeck coefficient against doping and temperature", "of": {"carriers": "electrons"}, "method": {"name": "Boltzmann equation at a constant relaxation time, on HSE06's bands with spin–orbit coupling, as our own script fitted them to its levels and r²SCAN's", "program": "The DFT code and BoltzTraP2 26.3.1", "known_error": "In our tests on 16 doped crystals with gaps under 1 eV in r²SCAN, it missed 66 measured coefficients by 20 μV/K in the median, and nine in ten by under 70."}, "notes": ["BoltzTraP2 interpolated the bands from 238 k-points that symmetry leaves distinct, and misses further points near the edges by about 1 meV.", "Each mass is that of one parabolic band with as many electrons and the same conductivity or Seebeck coefficient.", "While one sign of carrier conducts, the coefficient depends on how the relaxation time changes with energy, and not on its length. The second set of values has scattering in proportion to the density of states, which in doped crystals missed measurements by more, nearly always falling short, and sometimes had the wrong sign.", "Doping only moves the Fermi level in the static crystal's bands, which is crude at 10²¹ per cm³. Phonon drag and polarons are left out, and whether the crystal can be so doped or so heated isn't calculated.", "The remaining notes are on the crystal's structure and ground state.", "r²SCAN puts Cu's and Ag's filled d levels too high, so such a compound's gap is typically 1 to 2 eV too narrow, and can close."], "caution": "Some of these results are doubtful; see the notes after them.", "structure": {"cell": {"a": 8.713, "b": 9.872, "c": 6.387, "beta": 126.97}, "sites": [["Ag", "4e", 0, 0.1294, 0.25], ["Pt", "4c", 0.25, 0.25, 0], ["F", "4e", 0, 0.66, 0.25], ["F", "8f", 0.1381, 0.0827, 0.0117], ["F", "8f", 0.2436, 0.3028, 0.2881]], "relaxed_in": "r²SCAN", "starting_structure": "a guess, made by putting other elements into another crystal's structure, and relaxing or resizing it with learned potentials"}, "values": {"net_doping_per_cm3": [1e+18, 1e+19, 1e+20, 1e+21], "seebeck_coefficient_microvolt_per_K": {"300 K": [-717, -519, -323, -132], "600 K": [-769, -571, -372, -170], "900 K": [-791, -593, -394, -191]}, "seebeck_coefficient_with_scattering_by_density_of_states_microvolt_per_K": {"300 K": [-675, -478, -292, -157], "600 K": [-794, -596, -399, -207], "900 K": [-829, -631, -433, -232]}, "seebeck_coefficient_by_axis_microvolt_per_K": {"best conducting": {"300 K": [-723, -525, -328, -135], "600 K": [-772, -574, -375, -172], "900 K": [-793, -595, -396, -192]}, "second": {"300 K": [-630, -431, -234, -40], "600 K": [-683, -484, -286, -83], "900 K": [-709, -512, -313, -110]}, "third": {"300 K": [-624, -426, -229, -40], "600 K": [-684, -486, -287, -90], "900 K": [-714, -520, -322, -126]}}, "conductivity_over_relaxation_time_1e18_per_ohm_m_s": {"300 K": [0.013, 0.13, 1.3, 12], "600 K": [0.012, 0.12, 1.2, 12], "900 K": [0.012, 0.12, 1.2, 12]}, "conductivity_over_relaxation_time_by_axis_1e18_per_ohm_m_s": {"best conducting": {"300 K": [0.036, 0.36, 3.6, 36], "600 K": [0.036, 0.36, 3.6, 36], "900 K": [0.036, 0.36, 3.6, 36]}, "second": {"300 K": [0.0015, 0.015, 0.14, 0.69], "600 K": [0.00072, 0.0072, 0.069, 0.46], "900 K": [0.00048, 0.0048, 0.047, 0.35]}, "third": {"300 K": [0.00091, 0.009, 0.083, 0.4], "600 K": [0.00043, 0.0043, 0.041, 0.27], "900 K": [0.0003, 0.0029, 0.029, 0.22]}}, "undoped_seebeck_coefficient_microvolt_per_K": {"900 K": -951}, "undoped_seebeck_coefficient_with_scattering_by_density_of_states_microvolt_per_K": {"900 K": -1121}, "undoped_seebeck_coefficient_by_axis_microvolt_per_K": {"best conducting": {"900 K": -1101}, "second": {"900 K": 854}, "third": {"900 K": 320}}, "undoped_conductivity_over_relaxation_time_1e18_per_ohm_m_s": {"900 K": 0.00026}, "undoped_conductivity_over_relaxation_time_by_axis_1e18_per_ohm_m_s": {"best conducting": {"900 K": 0.00072}, "second": {"900 K": 4.2e-05}, "third": {"900 K": 2.5e-05}}, "undoped_carriers_of_each_sign_per_cm3": {"900 K": 2e+16}, "fermi_level_above_the_conduction_band_bottom_eV": {"300 K": [-0.15, -0.08, -0.02, 0.06], "600 K": [-0.34, -0.22, -0.1, 0.04], "900 K": [-0.55, -0.37, -0.19, 0.01]}, "conductivity_mass_in_electron_masses": {"300 K": [2.2, 2.2, 2.2, 2.3], "600 K": [2.3, 2.3, 2.3, 2.3], "900 K": [2.3, 2.3, 2.3, 2.3]}, "seebeck_mass_in_electron_masses": {"300 K": [5.7, 5.7, 5.7, 5.1], "600 K": [4.2, 4.2, 4.2, 3.7], "900 K": [3.4, 3.3, 3.3, 3.0]}, "highest_power_factor_over_relaxation_time_1e10_W_per_m_K2_s": {"300 K": 23, "600 K": 36, "900 K": 45}, "doping_at_that_power_factor_per_cm3": {"300 K": 7e+20, "600 K": 9e+20, "900 K": 1e+21}, "seebeck_coefficient_at_that_power_factor_microvolt_per_K": {"300 K": -168, "600 K": -181, "900 K": -191}, "gap_of_these_bands_eV": 1.82}, "ground_state": {"method": "r²SCAN", "program": "dft", "energy_above_hull_meV_per_atom": 0, "magnetic_order": "none"}, "notes_on_the_results": {"notes": ["The bands are r²SCAN's, corrected by a fit to HSE06's own levels at 38 k-points. Near the edges the fit misses a point that is left out of it by about 2 meV, on average.", "The bands have a gap of 1.82 eV, against a gap of 0.54 eV in r²SCAN with spin–orbit coupling.", "Within 0.3 eV of their bottom, the conduction bands have minima at Γ (one valley).", "The undoped values hang on the gap, and the coefficient above all on the assumption that electrons and holes have the same relaxation time. At 900 K they hold only for a perfect crystal, since a real one's defects can outnumber so few carriers. At 900 K the coefficient can be tens of μV/K off, since the sums count no state over 18 kT from the Fermi level. At 300 and 600 K the gap is too wide for the sums to give them.", "The values without an axis are for grains of all orientations side by side. In so low a symmetry the axes are the conductivity's principal ones, which are found anew at each doping and temperature. It can conduct under 5% as well along the second and along the third as it does at best, so the coefficient there is of little use.", "The highest power factor is sought among the dopings of 10¹⁷ to 10²¹ per cm³ that give the coefficient the carriers' own sign, and leave the Fermi level within 0.5 eV of the gap. At 900 K it is still rising at one of those limits."]}, "run_times": {"this_property": ["r²SCAN+SOC single point with band energies, 5 runs (14 atoms, 90 k-points): from 13 s (bands at 8 k-points) to 36 s (bands at 80 k-points) on 16 vCPUs (AMD EPYC), summing to 1.9 min.", "Gaussian-process model of a hybrid's correction to the bands, 3 runs: 2 s each on 4 vCPUs (AMD EPYC), summing to 6 s.", "HSE06+SOC single point with band energies, 2 runs (14 atoms, 16 k-points, light settings): 74 s (bands at 18 k-points) and 95 s (bands at 12 k-points) on 16 vCPUs.", "BoltzTraP2, band interpolation and Boltzmann transport (14 atoms, 12 bands, 238 irreducible k-points): 5 s on 4 vCPUs (AMD EPYC).", "BoltzTraP2, band interpolation and search for valleys (14 atoms, 12 bands, 238 irreducible k-points): 2 s on 4 vCPUs (AMD EPYC).", "Together these used 77 vCPU-minutes."]}}